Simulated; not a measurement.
{"property": "nucleation of a metal on a surface: a small cluster, flat against heaped", "metal": "Mn", "atoms": 4, "substrate": "Pt(111)", "series": ["Mn clusters on Pt(111), by the number of atoms", "Clusters of 4 atoms on Pt(111), by the metal", "Clusters of 4 Mn atoms, by the substrate"], "slab": "The slab was cut from the bulk crystal, and its lowest 32 atoms are held. Its cell has 64 atoms.", "method": "Plane-wave PAW DFT, with a dipole correction, a 3×3 k-mesh and 0.15 eV of Gaussian smearing, from which the energies are extrapolated to none. r²SCAN+rVV10 (cutoff 570 eV) chose the structures. RPBE (420 eV) and PBEsol (420 eV) relaxed those again wherever they give a value, with no wider search. Each of these has its own lattice constant. In the DFT code each final energy had a search for lower electronic states with collinear spins, which doesn't try every magnetic order. There is no spin–orbit, zero-point or thermal term, and no vibrations were calculated. The free atom is in each method's lowest state, which needn't be the real atom's.", "search": "The learned potentials PET-MAD-S v1.6.0 and PET-OMat-S v1.0.0 (with D3) relaxed 200 random, grown and altered starts, and any that split or came within 4.3 Å of its periodic image was dropped. r²SCAN+rVV10 at 450 eV on a 2×2 k-mesh shifted off Γ began to relax 16 of their low structures, and went on with 8, of which 4 had the full settings. A potential also chose some of the relaxations' steps, but every structure here ends on DFT's own forces (at most 0.06 eV/Å, or 0.08 in the other relaxed methods).", "definitions": "A cluster is heaped if an atom sits on top of others, or stands over 1.2 Å above one and clearly further from the slab, so an upright one counts. Any other is called flat, and can be tilted, puckered or even three-dimensional. Either may be a saddle. One under which a bond of the slab has parted counts apart, as reacted. Reactions, alloying and defects weren't searched for. But for their difference, the energies are of the lower of flat and heaped, and a positive binding is a gain.", "known_errors": "This method missed our own marks against measurements. In r²SCAN+rVV10, dimers' binding on metals had a median error of 47% (0.09 eV; always guessing the measured median gives 34%), too strong in 6 of 14, with the right sign in 10 of 11 changes over 0.1 eV. Lone atoms' binding, nearly all on metals, had a median error of 26% (0.53 eV; always guessing the measured median gives 15%), too strong in 21 of 26, with the right sign in 48 of 62 changes over 0.1 eV. Whether the flat cluster of six is the lower gave the observed wetting in 50 of 59 pairs, and wrongly said 'wets' in 9 and 'does not wet' in 0, while guessing that metals alone are wetted gets 50. No nitride, silica or passivated face was among these. A search of twice the effort from another seed, on 25 random pairs of this sort, ended over 0.1 eV lower for 8 of 129 structures and as much higher for 1 (by at most 1.2 eV, or 11% of that one's binding against free atoms). It found 6 forms that the first hadn't, and missed 3. With a denser mesh (and a metal one layer thicker) or a wider sheet, the binding per atom of 12 clusters of four against free atoms moved by at most 0.09 eV (2%). Heaped less flat moved by at most 0.11 eV (10% of its mean size), but for one case whose new search missed the lowest heap, by 2.0 eV.", "doubts": ["Some of these results are doubtful; see the notes after them."], "energies_eV": {"heaped less flat, for the whole cluster (positive if flat is lower)": {"r²SCAN+rVV10": 2.22, "RPBE": 1.75, "PBEsol": 2.05}, "binding per atom, against lone adatoms": {"r²SCAN+rVV10": -0.1, "RPBE": -0.08, "PBEsol": -0.01}, "binding of the last atom, against a lone adatom": {"r²SCAN+rVV10": -0.21, "RPBE": -0.14, "PBEsol": -0.01}, "binding per atom, against free atoms": {"r²SCAN+rVV10": 4.17, "RPBE": 3.45, "PBEsol": 4.36}, "binding against two clusters, of 2 and 2 atoms": {"r²SCAN+rVV10": -0.05, "RPBE": -0.03, "PBEsol": 0.16}}, "agreement_on_the_sign": {"heaped less flat, for the whole cluster (positive if flat is lower)": "all 3 methods agree", "binding per atom, against lone adatoms": "too close to tell, as a value is within 0.04 eV of zero"}, "structures_in_r²SCAN+rVV10": {"surface_cell_ang": [[11.1, 0.0], [5.55, 9.62]], "flat": {"shape": "planar", "raised_atoms": 0, "distances_between_neighbours_ang": [2.91, 2.91, 2.94, 2.94, 2.97], "each_atom's_nearest_in_the_slab_ang": ["Pt 2.52, Pt 2.52, Pt 2.62", "Pt 2.52, Pt 2.58, Pt 2.60", "Pt 2.52, Pt 2.58, Pt 2.60", "Pt 2.52, Pt 2.56, Pt 2.56"], "heights_over_the_clean_slab's_highest_atom_but_H_ang": [2.01, 2.04, 2.04, 2.01], "largest_move_of_a_slab_atom_but_H_ang": 0.11, "bader_charge_e": 2.74, "atoms'_Hirshfeld_moments_muB": [4.6, -4.5, -4.5, 4.5], "moment_of_the_cell_muB": 2.1, "work_function_eV": 4.23, "binding_within_the_cluster_lifted_off_and_frozen_eV": 3.18, "binding_of_that_frozen_cluster_to_the_slab_eV": 13.5, "distance_to_its_periodic_image_ang": 7.2, "atoms_from_its_middle_ang": ["Mn -2.19 -1.27 -0.01", "Mn 0.75 -1.28 0.01", "Mn -0.74 1.29 0.01", "Mn 2.18 1.26 -0.01"], "nearest_slab_atoms_ang": ["Pt -2.11 2.07 -1.95", "Pt 0.74 -2.86 -1.95", "Pt -3.50 -0.35 -1.96", "Pt -2.05 -2.86 -1.96", "Pt 3.56 2.06 -1.96", "Pt 0.73 2.09 -1.95", "Pt 2.18 -0.41 -1.95", "Pt -0.68 -0.39 -1.97"]}, "heaped": {"shape": "three-dimensional", "raised_atoms": 1, "distances_between_neighbours_ang": [2.67, 2.67, 2.67, 3.14, 3.14, 3.15], "each_atom's_nearest_in_the_slab_ang": ["Pt 2.49, Pt 2.60, Pt 2.61", "Pt 4.23", "Pt 2.49, Pt 2.60, Pt 2.61", "Pt 2.48, Pt 2.61, Pt 2.61"], "heights_over_the_clean_slab's_highest_atom_but_H_ang": [2.05, 4.0, 2.05, 2.05], "largest_move_of_a_slab_atom_but_H_ang": 0.13, "bader_charge_e": 2.19, "atoms'_Hirshfeld_moments_muB": [4.6, -4.2, 4.6, 4.6], "moment_of_the_cell_muB": 14.6, "work_function_eV": 3.85, "binding_within_the_cluster_lifted_off_and_frozen_eV": 3.85, "binding_of_that_frozen_cluster_to_the_slab_eV": 10.62, "distance_to_its_periodic_image_ang": 8.0, "atoms_from_its_middle_ang": ["Mn -1.57 0.91 -0.49", "Mn 0.00 0.00 1.46", "Mn 0.00 -1.82 -0.49", "Mn 1.57 0.91 -0.49"], "nearest_slab_atoms_ang": ["Pt 2.83 1.64 -2.50", "Pt -2.84 1.63 -2.50", "Pt -0.01 -3.28 -2.50", "Pt 0.00 1.65 -2.43", "Pt 1.43 -0.83 -2.43", "Pt -1.44 -0.83 -2.42"]}}, "lone_adatom": {"binding_against_the_free_atom_eV": {"r²SCAN+rVV10": 4.27, "RPBE": 3.53, "PBEsol": 4.36}, "in_r²SCAN+rVV10": {"each_atom's_nearest_in_the_slab_ang": ["Pt 2.51, Pt 2.51, Pt 2.51"], "heights_over_the_clean_slab's_highest_atom_but_H_ang": [1.93], "largest_move_of_a_slab_atom_but_H_ang": 0.08, "bader_charge_e": 0.94, "atoms'_Hirshfeld_moments_muB": [4.6], "moment_of_the_cell_muB": 3.9, "work_function_eV": 4.87}}, "free_atom's_unpaired_electrons": {"r²SCAN+rVV10": 5.0, "RPBE": 5.0, "PBEsol": 5.0}, "clean_slab_in_r²SCAN+rVV10": {"work_function_eV": 5.83}, "other_runs": "Those of the lone adatom, the clean slab and the other references are in this pair's record of two atoms, and each smaller cluster's in its own.", "notes_on_the_results": {"doubts": ["The program questioned the state or energy of the clean slab in r²SCAN+rVV10 (unconfirmed_nonmagnetic_state)."]}, "run_times": ["search for a cluster's structures on the learned potential PET-MAD-S v1.6.0 (68 atoms): 344 s on 8 vCPUs (Intel Xeon).", "search for a cluster's structures on the learned potential PET-OMat-S v1.0.0 (68 atoms): 152 s on 8 vCPUs (Intel Xeon).", "r²SCAN+rVV10 points of a first look at a cluster (first steps chosen on PET-MAD-S v1.6.0, corrected to them), in the DFT code, 9 runs (68 atoms): 28 to 44 s each on one H100.", "r²SCAN+rVV10 points of a first look at a cluster (first steps chosen on PET-OMat-S v1.0.0, corrected to them), in the DFT code, 7 runs (68 atoms): 24 to 29 s each on one H100.", "r²SCAN+rVV10 points that relax a cluster (first steps chosen on PET-OMat-S v1.0.0, corrected to them), in the DFT code, 3 runs (68 atoms): 18 to 40 s each on one H100.", "r²SCAN+rVV10 points that relax a cluster (first steps chosen on PET-MAD-S v1.6.0, corrected to them), in the DFT code (68 atoms): 34 s on one H100.", "r²SCAN+rVV10 points that relax a cluster, with the search for lower states (first steps chosen on PET-OMat-S v1.0.0, corrected to them), in the DFT code, 3 runs (68 atoms): 60 to 124 s each on one H100.", "r²SCAN+rVV10 points that relax a cluster, with the search for lower states (first steps chosen on PET-MAD-S v1.6.0, corrected to them), in the DFT code (68 atoms): 157 s on one H100.", "RPBE points that relax a cluster, with the search for lower states (first steps chosen on PET-OMat-S v1.0.0, corrected to them), in the DFT code, 2 runs (68 atoms): 43 to 45 s each on one H100.", "PBEsol points that relax a cluster, with the search for lower states (first steps chosen on PET-OMat-S v1.0.0, corrected to them), in the DFT code, 2 runs (68 atoms): 42 to 47 s each on one H100.", "r²SCAN+rVV10 single points of a cluster lifted off its slab, with the search for lower states, in the DFT code, 2 runs (4 atoms): 12 to 17 s each on one H100."]}